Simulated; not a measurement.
{"material": "Fm-3m Co₂FeGa(111) on P6₃/mmc Sc₂O₂S(0001)", "family": "metals on semiconductors and insulators", "design": {"substrate": "Sc2O2S", "film": "Co2FeGa", "fit": 1}, "method": "One abrupt interface between two stoichiometric slabs in vacuum, at 0 K, with the film strained to the substrate. Indices are on the axes of each space group's standard setting. Each crystal was relaxed beforehand in r²SCAN+rVV10 in VASP. The learned potential PET-MAD ranked its faces and endings, and with D3 chose the arrangement, and but for magnetic metals and some other magnets set the film's thinning and inner displacements and each slab's far face, which DFT holds as they are. r²SCAN+rVV10 in our DFT code (PAW, 480 eV, dipole correction) relaxed up to 6 Å on each side of the interface, and the same atoms of each slab alone, for up to three pairs of endings. The values are those of the pair with the highest work of separation less the cost of its two cuts, which is the potential's less what the bare slabs gain in DFT. Band edges are those of the unstrained bulk crystals in HSE06, plus any spin–orbit shift from r²SCAN in VASP, lined up by the atoms' potentials in each slab's middle, and followed to the interface along any field there.", "check_against_measurements": {"summary": "The barriers were compared with published measurements on 249 pairs, whatever face was measured and with a pair's two barriers related by its measured gap, and were 0.45 eV off for electrons and 0.53 for holes (root mean square), with the largest misses on wide gaps. Their differences between two substrates under one metal beat predicting none, though for electrons only narrowly without the gaps of over 5 eV, but those between two metals on one substrate didn't: they were 0.44 eV off against 0.38, though 70% of those measured at 0.2 eV or more had the right sign. The works were compared with those of 62 pairs, mostly from liquid drops on ceramics or glass and then raised by 28% (the median by which the solid metals' calculated surface energies exceed their liquids' measured surface tensions), and were 0.76 J/m² too high on average, most of all on nitrides, SiC and diamond, and their differences were worse than predicting none (1.04 against 0.54 J/m²). The dipole is unchecked. Where two metals' barriers were calculated to differ by 0.65 eV or more, the measured difference was typically a third of that, so a ranking of metals is the calculation's, and may not hold in real contacts. The 25 electron barriers that were calculated at 0.6 eV or less, with 1.5 eV or more for holes, were 0.5 eV too low on average. About a fifth of the library was added after this comparison: most of its magnets, ordered alloys and semimetals, every crystal of over 24 atoms, and those with Pr, Nd or a noble gas. Eleven electron barriers with those metals, seven of them Cr's, were then 0.77 eV off, or 0.43 without Cr on BN, which was 2.2 eV too low. Three more were stopped unfinished.", "properties": {"electron barrier": {"bar": "missed, with an error in a change of substrate of 0.63 eV, against a bar of 0.40 and 1.31 for predicting no change", "least_change_taken_as_resolved": "0.65 eV"}, "hole barrier": {"bar": "missed, with an error in a change of substrate of 0.80 eV, against a bar of 0.40 and 1.71 for predicting no change", "least_change_taken_as_resolved": "0.8 eV"}}, "failed": {"a barrier's change between two metals on one substrate": "an error of 0.44 eV, against a bar of 0.40 and 0.38 for predicting no change", "work of separation": "an error in a change of 1.04 J/m², against a bar of 0.45 and 0.54 for predicting no change"}}, "known_limit": "Against measurements of liquid metals on crystals with a gap, this method's works of separation did worse than predicting no change. They are those of ideal, clean faces, and can be many times the measured ones, above all on diamond, SiC and nitrides.", "warnings": ["r²SCAN often makes a magnetic metal's moments too large, as it may Co₂FeGa's.", "Nothing tests how far the two crystals would react in time, or whether this interface could be grown. Other faces, endings or oxygen contents can give very different values."], "substrate": {"formula": "Sc2O2S", "space_group": "P6_3/mmc", "lattice_lengths_A": [3.527, 3.527, 12.538], "face": "(0001)", "cells_in_the_ending": 1, "outer_planes_before_relaxing": "O, Sc at 0.5 Å, S at 2.3 Å", "on_the_relaxed_bare_face": "each element's outermost atom lies at a depth of 0.0 Å for O, 0.6 Å for Sc and 2.4 Å for S", "hse06_gap_eV": 3.24, "r2scan_rvv10_gap_without_spin_orbit_coupling_eV": 2.39, "spin_orbit_coupling_included": false, "bare_ionisation_energy_eV": 6.01, "bare_electron_affinity_eV": 2.77}, "film": {"formula": "Co2FeGa", "space_group": "Fm-3m", "lattice_lengths_A": [5.653, 5.653, 5.653], "face": "(111)", "cells_in_the_ending": 1, "outer_planes_before_relaxing": "Co, Fe at 0.8 Å, Co at 1.6 Å, Ga at 2.4 Å", "on_the_relaxed_bare_face": "each element's outermost atom lies at a depth of 0.0 Å for Co, 0.8 Å for Fe and 2.4 Å for Ga", "note": "The lattice lengths are the unstrained crystal's, and the bare levels the strained film's.", "bare_work_function_eV": 4.22}, "fit": "3 cells of Co₂FeGa(111) on 4 of Sc₂O₂S(0001), with [11-2] along [11-20], in 43.1 Å² and 108 atoms; the film is strained by +1.9% and +1.9% in the plane and −2.1% along its normal", "values": {"electron_barrier_eV": 1.07, "hole_barrier_eV": 2.17, "work_of_separation_J_per_m2": 1.22, "shortest_distance_across_A": 1.94, "interface_dipole_eV": 0.38}, "standard_errors": {}, "definitions": {"electron_barrier_eV": "The substrate's conduction edge less the Fermi level.", "hole_barrier_eV": "The Fermi level less the substrate's valence edge.", "work_of_separation_J_per_m2": "The energy to part the interface into two relaxed slabs, with the film still strained.", "shortest_distance_across_A": "The shortest distance between an atom of the substrate and one of the film.", "interface_dipole_eV": "How far joining raises the film's levels against the substrate's, from where a common vacuum level puts them."}, "search": ["the learned potential PET-MAD, with D3's dispersion, relaxed 32 placings of 2 pairs of endings, and has a work of separation of 1.74 J/m² for this one", "Sc₂O₂S ends, before relaxing and in one cell of its face, in O, Sc at 0.5 Å, S at 2.3 Å", "Co₂FeGa ends, before relaxing and in one cell of its face, in Co, Fe at 0.8 Å, Co at 1.6 Å, Ga at 2.4 Å", "the potential has no spin, and was given Ni in place of Co and Cr in place of Fe", "in the search, magnetic Co₂FeGa kept its bulk's structure throughout"], "other_endings": ["in the same DFT with Co₂FeGa ending in Ga, Co at 0.8 Å, Fe at 1.6 Å, Co at 2.4 Å, which ranks 0.77 J/m² behind: electron barrier 1.22 eV, hole barrier 2.03 eV, dipole +0.87 eV and work of separation 0.55 J/m², with a bare work function of 4.86 eV for Co₂FeGa and Ga–O nearest across (its joined cell's furthest atom, of O, moved 0.16 Å)"], "bonding": "shortest distance across 1.94 Å (Co–O, the film's atom first); contacts within 1.17 times their covalent radii and 0.7 Å of both atoms' shortest: Co–O 7.0 per nm² at 1.94–1.95 Å, Fe–Sc 7.0 per nm² at 3.33–3.34 Å", "magnetism": ["bulk Co₂FeGa is ferromagnetic, with 1.2 µB on Co and 2.9 µB on Fe and 5.1 µB for each formula unit, which came lowest from 10 collinear starts in VASP's r²SCAN before it was relaxed, by 144 meV for each magnetic atom; longer and non-collinear orders weren't tried, and the real crystal's may differ", "in our DFT code's spheres, which differ from VASP's, its magnetic atoms nearest the interface have 3.0 µB on Fe and 1.7 µB on Co, against 3.0 µB on Fe and 1.9 µB on Co at the bare face; inside the slab they have 3.0 µB on Fe and 1.3 to 1.4 µB on Co", "with spins started as in the bulk, the joined cell has 66.6 µB, and its parts 66.8"], "moments_of_the_structures_atoms_bohr_magnetons": [0.0, 0.0, 0.0, 0.0, -0.0, -0.0, 0.0, -0.0, -0.0, 0.0, -0.0, -0.0, -0.0, -0.01, 0.04, 0.0, 0.0, 0.0, 0.0, -0.0, -0.0, 0.0, 0.0, -0.0, 0.0, -0.0, 0.0, 0.0, -0.05, 0.04, 0.0, 0.0, 0.0, 0.0, -0.0, -0.0, 0.0, -0.0, -0.0, 0.0, -0.0, 0.0, -0.0, -0.05, 0.04, 0.0, 0.0, 0.0, 0.0, -0.0, -0.0, 0.0, -0.0, -0.0, 0.0, -0.0, 0.0, -0.0, -0.05, 0.0, -0.09, 1.49, 2.96, 1.43, -0.06, 1.4, 2.97, 1.34, -0.06, 1.42, 2.99, 1.52, -0.05, 1.7, 3.0, 1.73, -0.09, 1.48, 2.96, 1.43, -0.06, 1.4, 2.97, 1.35, -0.06, 1.42, 2.99, 1.52, -0.05, 1.72, 3.0, 1.72, -0.09, 1.49, 2.96, 1.43, -0.06, 1.4, 2.97, 1.35, -0.06, 1.42, 3.01, 1.52, -0.05, 1.77, 3.01, 1.71], "structure": {"cell_A": [[7.055, 0.0, 0.0], [-3.527, 6.11, 0.0], [0.0, 0.0, 44.8]], "symbols": "O Sc S Sc O O Sc S Sc O O Sc S Sc O O Sc S Sc O O Sc S Sc O O Sc S Sc O O Sc S Sc O O Sc S Sc O O Sc S Sc O O Sc S Sc O O Sc S Sc O O Sc S Sc O Ga Co Fe Co Ga Co Fe Co Ga Co Fe Co Ga Co Fe Co Ga Co Fe Co Ga Co Fe Co Ga Co Fe Co Ga Co Fe Co Ga Co Fe Co Ga Co Fe Co Ga Co Fe Co Ga Co Fe Co", "substrate_atoms": 60, "positions_from_the_learned_potential_A": [[-0.0, 2.04, 6.99], [1.76, 1.02, 7.57], [3.52, 6.11, 9.35], [1.76, 1.02, 11.14], [-0.0, 2.04, 11.65], [1.76, 1.02, 13.28], [-0.0, 2.04, 13.81], [0.0, 0.0, 15.6], [-0.0, 2.04, 17.39], [1.76, 1.02, 17.92], [-0.01, 2.04, 19.56], [1.76, 1.02, 20.05], [0.06, 0.02, 21.87], [1.77, 1.02, 23.85], [-0.0, 2.05, 24.32], [-1.77, 5.09, 6.99], [-0.0, 4.07, 7.57], [5.29, 3.05, 9.35], [-0.0, 4.07, 11.14], [-1.77, 5.09, 11.65], [-0.0, 4.07, 13.28], [-1.76, 5.09, 13.81], [-1.76, 3.05, 15.6], [-1.76, 5.09, 17.39], [-0.0, 4.07, 17.92], [-1.76, 5.08, 19.56], [-0.0, 4.07, 20.03], [5.29, 3.05, 21.86], [0.01, 4.14, 23.54], [-1.76, 5.08, 24.32], [3.52, 2.04, 6.99], [5.29, 1.02, 7.57], [-0.0, 6.11, 9.35], [5.29, 1.02, 11.14], [3.52, 2.04, 11.65], [5.29, 1.02, 13.28], [3.53, 2.04, 13.81], [3.53, 0.0, 15.6], [3.53, 2.04, 17.39], [5.29, 1.02, 17.92], [3.53, 2.04, 19.56], [5.29, 1.02, 20.04], [3.48, 0.04, 21.87], [5.35, 0.97, 23.54], [3.54, 2.04, 24.33], [1.76, 5.09, 6.99], [3.52, 4.07, 7.57], [1.76, 3.05, 9.35], [3.52, 4.07, 11.14], [1.76, 5.09, 11.65], [3.53, 4.07, 13.28], [1.76, 5.09, 13.81], [1.76, 3.05, 15.6], [1.76, 5.09, 17.39], [3.53, 4.07, 17.92], [1.76, 5.09, 19.57], [3.53, 4.07, 20.03], [1.75, 3.0, 21.87], [3.46, 4.05, 23.54], [1.76, 5.09, 23.97], [-2.93, 5.09, 37.81], [-1.75, 3.05, 37.01], [-0.58, 1.01, 36.21], [-2.93, 5.09, 35.41], [-1.75, 3.05, 34.61], [-0.58, 1.01, 33.82], [-2.93, 5.09, 33.02], [-1.75, 3.05, 32.22], [-0.58, 1.01, 31.42], [-2.93, 5.09, 30.62], [-1.75, 3.05, 29.82], [-0.58, 1.01, 29.02], [-2.93, 5.09, 28.22], [-1.75, 3.05, 27.42], [-0.58, 5.09, 26.62], [-2.93, 5.09, 25.83], [4.13, 1.01, 37.81], [1.77, 5.09, 37.01], [2.95, 3.05, 36.21], [4.13, 1.01, 35.41], [1.77, 5.09, 34.61], [2.95, 3.05, 33.82], [4.13, 1.01, 33.02], [1.77, 5.09, 32.22], [2.95, 3.05, 31.42], [4.13, 1.01, 30.62], [1.77, 5.09, 29.82], [2.95, 3.05, 29.02], [4.13, 1.01, 28.22], [1.77, 5.09, 27.42], [-0.58, 1.01, 26.62], [4.13, 1.01, 25.83], [0.6, 3.05, 37.81], [1.77, 1.01, 37.01], [-0.58, 5.09, 36.21], [0.6, 3.05, 35.41], [1.77, 1.01, 34.61], [-0.58, 5.09, 33.82], [0.6, 3.05, 33.02], [1.77, 1.01, 32.22], [-0.58, 5.09, 31.42], [0.6, 3.05, 30.62], [1.77, 1.01, 29.82], [-0.58, 5.09, 29.02], [0.6, 3.05, 28.22], [1.77, 1.01, 27.42], [2.95, 3.05, 26.62], [0.6, 3.05, 25.83]], "relaxed_positions_A": [[-0.0, 2.04, 6.99], [1.76, 1.02, 7.57], [3.52, 6.11, 9.35], [1.76, 1.02, 11.14], [-0.0, 2.04, 11.65], [1.76, 1.02, 13.28], [0.0, 2.04, 13.81], [0.0, 0.0, 15.6], [0.0, 2.04, 17.39], [1.76, 1.02, 17.92], [-0.01, 2.04, 19.54], [1.76, 1.02, 20.06], [0.03, 0.01, 21.84], [1.76, 1.02, 23.72], [0.1, 2.15, 24.25], [-1.77, 5.09, 6.99], [-0.0, 4.07, 7.57], [5.29, 3.05, 9.35], [-0.0, 4.07, 11.14], [-1.77, 5.09, 11.65], [0.0, 4.07, 13.28], [-1.76, 5.09, 13.81], [-1.76, 3.05, 15.6], [-1.76, 5.09, 17.39], [0.0, 4.07, 17.92], [-1.76, 5.08, 19.54], [-0.0, 4.08, 20.06], [5.29, 3.06, 21.88], [-0.01, 4.16, 23.61], [-1.91, 5.12, 24.25], [3.52, 2.04, 6.99], [5.29, 1.02, 7.57], [-0.0, 6.11, 9.35], [5.29, 1.02, 11.14], [3.52, 2.04, 11.65], [5.29, 1.02, 13.28], [3.53, 2.04, 13.81], [3.53, 0.0, 15.6], [3.53, 2.04, 17.39], [5.29, 1.02, 17.92], [3.54, 2.04, 19.54], [5.29, 1.02, 20.06], [3.5, 0.02, 21.84], [5.37, 0.98, 23.61], [3.58, 1.9, 24.25], [1.76, 5.09, 6.99], [3.52, 4.07, 7.57], [1.76, 3.05, 9.35], [3.52, 4.07, 11.14], [1.76, 5.09, 11.65], [3.53, 4.07, 13.28], [1.76, 5.09, 13.81], [1.76, 3.05, 15.6], [1.76, 5.09, 17.39], [3.53, 4.07, 17.92], [1.76, 5.09, 19.55], [3.53, 4.07, 20.06], [1.76, 3.02, 21.84], [3.45, 4.02, 23.61], [1.76, 5.09, 24.01], [-2.93, 5.08, 38.0], [-1.76, 3.04, 37.2], [-0.58, 1.01, 36.4], [-2.93, 5.08, 35.6], [-1.76, 3.04, 34.8], [-0.58, 1.01, 34.0], [-2.93, 5.08, 33.21], [-1.76, 3.04, 32.41], [-0.58, 1.01, 31.61], [-2.93, 5.08, 30.77], [-1.76, 3.05, 29.97], [-0.59, 1.02, 29.16], [-2.93, 5.1, 28.37], [-1.75, 3.05, 27.48], [-0.48, 5.0, 26.8], [-2.76, 5.12, 25.99], [4.12, 1.01, 38.0], [1.77, 5.08, 37.2], [2.95, 3.04, 36.4], [4.12, 1.01, 35.6], [1.77, 5.08, 34.8], [2.95, 3.04, 34.0], [4.12, 1.01, 33.21], [1.77, 5.08, 32.41], [2.95, 3.04, 31.61], [4.12, 1.01, 30.77], [1.77, 5.08, 29.97], [2.96, 3.05, 29.16], [4.11, 1.0, 28.37], [1.78, 5.08, 27.46], [-0.7, 0.97, 26.79], [4.02, 1.14, 25.99], [0.59, 3.04, 38.0], [1.77, 1.01, 37.2], [-0.58, 5.08, 36.4], [0.59, 3.04, 35.6], [1.77, 1.01, 34.8], [-0.58, 5.08, 34.0], [0.59, 3.04, 33.21], [1.77, 1.01, 32.41], [-0.58, 5.08, 31.61], [0.6, 3.04, 30.77], [1.77, 1.01, 29.94], [-0.58, 5.07, 29.17], [0.61, 3.03, 28.37], [1.77, 1.01, 27.34], [2.97, 3.17, 26.79], [0.53, 2.9, 25.99]], "largest_force_eV_per_A": 0.073}, "run_times": ["structure search with the learned potential PET-MAD and D3 (108 atoms): 91 s on 16 vCPUs (AMD EPYC).", "r²SCAN+rVV10 potentials and edges of a bulk crystal in our DFT code (10 atoms): 7 s on 16 vCPUs (Intel Xeon).", "HSE06 band edges of a bulk crystal in our DFT code (10 atoms): 10 s on 16 vCPUs (AMD EPYC).", "r²SCAN+rVV10 relaxation of a slab in our DFT code, 5 runs (48 to 108 atoms): 29 to 2,794 s each on 16 vCPUs (AMD EPYC, Intel Xeon).", "r²SCAN+rVV10 single point of a slab in our DFT code, 2 runs (108 atoms): 431 to 506 s each on 60 vCPUs (AMD EPYC, Intel Xeon).", "r²SCAN+rVV10 single point of a slab in our DFT code, 3 runs (48 to 60 atoms): 44 to 391 s each on 16 vCPUs (Intel Xeon)."]}